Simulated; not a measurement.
{"series": "Adsorption of benzaldehyde on bare oxides", "what_changes": "the oxide", "about": "These values are gathered from the members' own records, and the series may have further members that aren't given here. A pair of members is compared in the methods that have both. The methods disagree on it if two put it in opposite orders, each by more than any stated margin, and it's otherwise too close to tell if one is within that margin. Signs are counted likewise. A percentage is null where the mean size is within the margin. Agreement between methods doesn't show that they're right.", "quantities": [{"quantity": "adsorption energy, in eV", "methods_and_checks": ["Plane-wave PAW DFT, with one adsorbate in a periodic slab's cell. A learned potential proposed the poses, r²SCAN+rVV10 relaxed the best, and the other functionals took its lowest structure, which they relaxed again on metals and left as it was elsewhere, so another form may be lower in them. Each value is for the lowest structure found in which the adsorbate stays whole, counted from the clean slab and the free adsorbate, and is negative for binding. A member that reacted in every start, or in effect in its lowest structure, is missing. Reactions weren't searched for and no barrier was calculated, so a member with no remark on a lower product may be only metastable too. Members can also differ in their cell, as each one's coverage shows, and unlike surfaces in their slab's thickness and in how fully they're ended."], "members": [{"member": "bare Cu₂O(111)", "note": "0.8 per nm²; O bonded to the surface's Cu at 1.89 Å; counted from another form of the clean slab, 0.11 eV below its first in r²SCAN+rVV10", "r²SCAN+rVV10": -1.7, "rev-vdW-DF2": -1.24, "RPBE-D3": -1.31, "HSE06-D3": -1.46, "ωB97M-V": -1.32}, {"member": "bare α-MoO₃(010)", "note": "0.8 per nm²; no bond to the surface", "r²SCAN+rVV10": -0.53, "rev-vdW-DF2": -0.38, "RPBE-D3": -0.37, "HSE06-D3": -0.43, "ωB97M-V": -0.51}, {"member": "bare monoclinic WO₃(001)", "note": "0.9 per nm²; O bonded to the surface's W at 2.24 Å", "r²SCAN+rVV10": -1.42, "rev-vdW-DF2": -1.2, "RPBE-D3": -0.93, "HSE06-D3": -1.23, "ωB97M-V": -1.38}], "agreement": {"margin": 0.05, "all methods": {"on_each_member's_sign": {"agree": 3, "disagree": 0}, "on_each_pair's_order": {"agree": 2, "disagree": 1}}, "rev-vdW-DF2 against r²SCAN+rVV10": {"on_each_member's_sign": {"agree": 3, "disagree": 0}, "on_each_pair's_order": {"agree": 2, "disagree": 0, "too_close_to_tell": 1}, "mean_difference": 0.277, "mean_absolute_difference_as_percent_of_the_mean_size": 22.7, "mean_absolute_difference_in_changes_between_members_as_percent_of_their_mean_size": 26.5}, "RPBE-D3 against r²SCAN+rVV10": {"on_each_member's_sign": {"agree": 3, "disagree": 0}, "on_each_pair's_order": {"agree": 3, "disagree": 0}, "mean_difference": 0.347, "mean_absolute_difference_as_percent_of_the_mean_size": 28.5, "mean_absolute_difference_in_changes_between_members_as_percent_of_their_mean_size": 28.2}, "HSE06-D3 against r²SCAN+rVV10": {"on_each_member's_sign": {"agree": 3, "disagree": 0}, "on_each_pair's_order": {"agree": 3, "disagree": 0}, "mean_difference": 0.177, "mean_absolute_difference_as_percent_of_the_mean_size": 14.5, "mean_absolute_difference_in_changes_between_members_as_percent_of_their_mean_size": 12.0}, "ωB97M-V against r²SCAN+rVV10": {"on_each_member's_sign": {"agree": 3, "disagree": 0}, "on_each_pair's_order": {"agree": 2, "disagree": 1}, "mean_difference": 0.147, "mean_absolute_difference_as_percent_of_the_mean_size": 12.1, "mean_absolute_difference_in_changes_between_members_as_percent_of_their_mean_size": 30.8}}}]}